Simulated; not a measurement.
{"series": "Adsorption of the radicals CH3, NH2, OH and F on fluorinated monoclinic ZrO₂(-111), with 18.0 F per nm²", "what_changes": "the element", "about": "These values are gathered from the members' own records, and the series may have further members that aren't given here. A pair of members is compared in the methods that have both. The methods disagree on it if two put it in opposite orders, each by more than any stated margin, and it's otherwise too close to tell if one is within that margin. Signs are counted likewise. A percentage is null where the mean size is within the margin. Agreement between methods doesn't show that they're right.", "quantities": [{"quantity": "adsorption energy, in eV", "methods_and_checks": ["Plane-wave PAW DFT, with one adsorbate in a periodic slab's cell. A learned potential proposed the poses, r²SCAN+rVV10 relaxed the best, and the other functionals took its lowest structure, which they relaxed again on metals and left as it was elsewhere, so another form may be lower in them. Each value is for the lowest structure found in which the adsorbate stays whole, counted from the clean slab and the free adsorbate, and is negative for binding. A member that reacted in every start, or in effect in its lowest structure, is missing. Reactions weren't searched for and no barrier was calculated, so a member with no remark on a lower product may be only metastable too. Members can also differ in their cell, as each one's coverage shows, and unlike surfaces in their slab's thickness and in how fully they're ended."], "members": [{"member": "NH2", "note": "0.8 per nm²; N bonded to the surface's Zr at 2.38 Å; counted from a metastable form of the clean slab; its class is unchecked against measurements", "r²SCAN+rVV10": -1.11, "rev-vdW-DF2": -0.98, "RPBE-D3": -0.75, "HSE06-D3": -1.06, "ωB97M-V": -1.11}, {"member": "OH", "note": "0.8 per nm²; O bonded to the surface's Zr at 2.27 Å, hydrogen-bonded; counted from a metastable form of the clean slab; its class is unchecked against measurements", "r²SCAN+rVV10": -0.83, "rev-vdW-DF2": -0.79, "RPBE-D3": -0.45, "HSE06-D3": -0.66, "ωB97M-V": -0.69}, {"member": "F", "note": "0.8 per nm²; F bonded to the surface's Zr at 1.94 Å, with 4 Zr–O and 1 Zr–F bonds of the slab opened; counted from a metastable form of the clean slab; its class is unchecked against measurements", "r²SCAN+rVV10": -1.83, "rev-vdW-DF2": -2.29, "RPBE-D3": -2.5, "HSE06-D3": -1.55, "ωB97M-V": -1.39}], "agreement": {"margin": 0.05, "all methods": {"on_each_member's_sign": {"agree": 3, "disagree": 0}, "on_each_pair's_order": {"agree": 3, "disagree": 0}}, "rev-vdW-DF2 against r²SCAN+rVV10": {"on_each_member's_sign": {"agree": 3, "disagree": 0}, "on_each_pair's_order": {"agree": 3, "disagree": 0}, "mean_difference": -0.0967, "mean_absolute_difference_as_percent_of_the_mean_size": 16.7, "mean_absolute_difference_in_changes_between_members_as_percent_of_their_mean_size": 59.0}, "RPBE-D3 against r²SCAN+rVV10": {"on_each_member's_sign": {"agree": 3, "disagree": 0}, "on_each_pair's_order": {"agree": 3, "disagree": 0}, "mean_difference": 0.0233, "mean_absolute_difference_as_percent_of_the_mean_size": 37.4, "mean_absolute_difference_in_changes_between_members_as_percent_of_their_mean_size": 105.0}, "HSE06-D3 against r²SCAN+rVV10": {"on_each_member's_sign": {"agree": 3, "disagree": 0}, "on_each_pair's_order": {"agree": 3, "disagree": 0}, "mean_difference": 0.167, "mean_absolute_difference_as_percent_of_the_mean_size": 13.3, "mean_absolute_difference_in_changes_between_members_as_percent_of_their_mean_size": 23.0}, "ωB97M-V against r²SCAN+rVV10": {"on_each_member's_sign": {"agree": 3, "disagree": 0}, "on_each_pair's_order": {"agree": 3, "disagree": 0}, "mean_difference": 0.193, "mean_absolute_difference_as_percent_of_the_mean_size": 15.4, "mean_absolute_difference_in_changes_between_members_as_percent_of_their_mean_size": 44.0}}}]}